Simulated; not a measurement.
{"material": "amorphous Si₅₀La₄₁Mg₉ oxide", "family": "silicate, aluminate and oxynitride glasses", "design": {"Al": 0, "Mg": 9, "Sr": 0, "La": 41, "Y": 0, "Sc": 0, "Ta": 0, "Ti": 0, "nitrogen": 0}, "nominal_atomic_percent": {"Si": 18.48, "La": 15.16, "Mg": 3.33, "O": 63.03}, "method": "One small cell of this glass, which a learned potential quenched from the melt. r²SCAN in the DFT code relaxed the atoms without spin, in a cell whose volume the potential had set, and HSE06 was run on the result. A gap lies between a cell's highest filled and lowest empty levels at Γ, so tail and defect states count. The formation energy is from the elements' crystals and O₂ and N₂ molecules, with no correction. The quench is many orders of magnitude faster than any real melt's, and the glass has no hydrogen or pores, so a deposited film may be denser or lighter. This composition may crystallise or unmix when it is really melted.", "check_against_measurements": "None of these values has been checked against measurements.", "atoms_in_the_cell": {"La": 12, "Mg": 3, "O": 49, "Si": 14}, "shows_crystalline_order": false, "formation_energy_ev_per_atom": -3.327, "r2scan_gap_ev": 4.788, "hse06_gap_ev": 5.954, "relaxation": {"converged": true, "steps": 7, "energy_change_ev": -0.124, "largest_force_left_ev_per_angstrom": 0.045}, "structure_from_the_learned_potential": {"cubic_cell_side_angstrom": 10.402, "positions_angstrom": {"La": [[3.705, 7.526, 5.931], [4.191, 4.214, 7.488], [0.076, 2.083, 0.182], [5.72, 0.758, 2.386], [8.136, 5.213, 0.888], [1.797, 9.94, 3.025], [5.706, 0.085, 8.495], [7.17, 2.111, 5.796], [3.257, 3.5, 3.45], [7.592, 6.921, 7.257], [0.495, 8.366, 9.818], [0.46, 3.068, 6.474]], "Mg": [[0.716, 9.42, 6.204], [0.398, 5.02, 2.46], [3.87, 7.046, 9.571]], "O": [[4.848, 0.859, 6.453], [7.745, 0.433, 7.442], [0.025, 5.172, 0.404], [9.609, 0.208, 9.43], [4.156, 6.967, 1.549], [9.173, 2.32, 4.695], [3.893, 1.259, 9.962], [10.393, 0.74, 6.936], [1.555, 7.81, 7.026], [7.397, 5.2, 8.917], [2.266, 2.781, 1.118], [3.972, 3.913, 9.682], [6.887, 5.236, 5.677], [1.782, 5.243, 6.457], [3.818, 10.03, 1.613], [5.85, 3.314, 4.141], [9.58, 6.419, 3.091], [1.051, 3.677, 8.861], [6.252, 2.876, 8.061], [8.795, 7.886, 0.175], [2.507, 10.11, 5.657], [6.921, 0.036, 4.346], [0.176, 8.681, 4.391], [4.784, 2.759, 1.574], [0.104, 1.193, 2.586], [8.222, 3.08, 10.048], [10.356, 6.032, 8.258], [2.249, 5.51, 2.592], [2.091, 6.258, 9.59], [1.632, 7.956, 1.534], [0.897, 3.453, 3.893], [2.967, 7.827, 3.733], [4.352, 5.289, 4.93], [9.375, 3.509, 2.205], [3.707, 9.076, 9.474], [6.782, 9.91, 0.623], [6.127, 5.737, 3.021], [8.062, 7.949, 4.699], [5.932, 8.458, 5.985], [2.834, 2.475, 5.981], [1.613, 10.388, 0.236], [6.556, 7.246, 0.991], [9.495, 8.806, 7.527], [9.9, 6.539, 5.77], [3.747, 1.122, 3.94], [8.694, 3.337, 7.384], [6.691, 8.34, 8.975], [5.809, 8.372, 3.297], [4.524, 6.414, 7.815]], "Si": [[3.214, 10.222, 0.126], [9.585, 7.398, 4.353], [6.716, 8.867, 4.628], [9.253, 10.398, 7.864], [3.699, 2.766, 0.351], [7.643, 3.596, 8.608], [2.668, 7.033, 2.358], [5.886, 4.911, 4.48], [0.892, 5.194, 9.424], [7.29, 8.468, 0.086], [10.026, 2.542, 3.356], [3.489, 1.013, 5.573], [5.608, 7.106, 2.29], [0.751, 6.414, 6.846]]}}, "structure_relaxed_by_dft": {"cubic_cell_side_angstrom": 10.402, "positions_angstrom": {"La": [[3.691, 7.51, 5.949], [4.049, 4.204, 7.594], [0.079, 2.079, 0.196], [5.713, 0.681, 2.38], [8.162, 5.201, 0.842], [1.809, 9.939, 3.037], [5.699, 0.101, 8.517], [7.153, 2.121, 5.81], [3.283, 3.515, 3.496], [7.624, 6.916, 7.249], [0.503, 8.385, 9.759], [0.428, 3.077, 6.42]], "Mg": [[0.664, 9.429, 6.197], [0.434, 5.016, 2.445], [3.889, 7.064, 9.598]], "O": [[4.799, 0.843, 6.492], [7.721, 0.445, 7.484], [0.056, 5.114, 0.37], [9.589, 0.186, 9.449], [4.174, 6.996, 1.534], [9.156, 2.323, 4.669], [3.9, 1.265, 9.971], [10.362, 0.755, 6.964], [1.523, 7.84, 7.055], [7.418, 5.21, 8.919], [2.274, 2.758, 1.16], [4.012, 3.937, 9.803], [6.922, 5.277, 5.675], [1.808, 5.289, 6.436], [3.801, 10.02, 1.598], [5.821, 3.348, 4.207], [9.619, 6.415, 3.079], [1.15, 3.674, 8.815], [6.23, 2.912, 8.037], [8.788, 7.814, 0.075], [2.45, 10.129, 5.63], [6.906, 0.026, 4.365], [0.18, 8.687, 4.39], [4.802, 2.7, 1.636], [0.103, 1.209, 2.567], [8.206, 3.074, 10.023], [10.367, 6.008, 8.248], [2.282, 5.517, 2.56], [2.112, 6.255, 9.575], [1.647, 7.962, 1.508], [0.89, 3.458, 3.872], [2.983, 7.839, 3.715], [4.353, 5.334, 4.963], [9.368, 3.513, 2.183], [3.669, 9.087, 9.468], [6.839, 9.886, 0.61], [6.116, 5.736, 3.034], [8.082, 7.951, 4.664], [5.959, 8.422, 5.986], [2.805, 2.467, 5.953], [1.6, 0.007, 0.214], [6.592, 7.228, 1.006], [9.459, 8.814, 7.537], [9.915, 6.531, 5.76], [3.775, 1.105, 3.951], [8.682, 3.351, 7.371], [6.642, 8.329, 8.973], [5.82, 8.372, 3.295], [4.501, 6.405, 7.839]], "Si": [[3.198, 10.235, 0.115], [9.606, 7.397, 4.337], [6.729, 8.854, 4.632], [9.227, 10.401, 7.883], [3.716, 2.753, 0.419], [7.624, 3.603, 8.59], [2.684, 7.046, 2.339], [5.878, 4.946, 4.52], [0.932, 5.175, 9.399], [7.295, 8.438, 0.057], [10.019, 2.552, 3.334], [3.47, 1.002, 5.575], [5.62, 7.107, 2.294], [0.756, 6.43, 6.846]]}}, "run_times": ["a learned potential's quench at 7 K/ps in LAMMPS, 4 melts to a run, 4 runs (397 to 403 atoms): 4,002 to 4,030 s each on 4 vCPUs (AMD EPYC).", "a learned potential's quench of 6 small cells in LAMMPS (81 atoms): 322 s on 4 vCPUs (AMD EPYC).", "r²SCAN relaxation, 6 runs (78 to 81 atoms): 43 to 91 s each on 16 vCPUs (Intel Xeon).", "r²SCAN single point, 6 runs (78 to 81 atoms): 7 to 26 s each on 16 vCPUs (Intel Xeon).", "HSE06 single point, 6 runs (78 to 81 atoms): 20 to 28 s each on 16 vCPUs (Intel Xeon)."]}